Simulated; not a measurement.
{"material": "amorphous La₅₆Si₄₄ oxynitride with 11% N", "family": "silicate, aluminate and oxynitride glasses", "design": {"Al": 0, "Mg": 0, "Sr": 0, "La": 56, "Y": 0, "Sc": 0, "Ta": 0, "Ti": 0, "nitrogen": 11}, "nominal_atomic_percent": {"La": 21.29, "Si": 16.73, "O": 55.16, "N": 6.82}, "method": "One small cell of this glass, which a learned potential quenched from the melt. r²SCAN in the DFT code relaxed the atoms without spin, in a cell whose volume the potential had set, and HSE06 was run on the result. A gap lies between a cell's highest filled and lowest empty levels at Γ, so tail and defect states count. The formation energy is from the elements' crystals and O₂ and N₂ molecules, with no correction. The quench is many orders of magnitude faster than any real melt's, and the glass has no hydrogen or pores, so a deposited film may be denser or lighter. This composition may crystallise, unmix or lose nitrogen when it is really melted.", "check_against_measurements": "None of these values has been checked against measurements.", "atoms_in_the_cell": {"La": 17, "N": 5, "O": 44, "Si": 13}, "shows_crystalline_order": false, "formation_energy_ev_per_atom": -3.217, "r2scan_gap_ev": 3.589, "hse06_gap_ev": 4.591, "relaxation": {"converged": true, "steps": 8, "energy_change_ev": -0.109, "largest_force_left_ev_per_angstrom": 0.05}, "structure_from_the_learned_potential": {"cubic_cell_side_angstrom": 10.564, "positions_angstrom": {"La": [[6.818, 4.776, 2.808], [10.101, 0.503, 7.145], [7.457, 1.204, 3.529], [3.748, 10.426, 4.767], [2.103, 3.965, 7.265], [4.955, 1.996, 0.388], [6.002, 2.256, 7.232], [2.468, 9.268, 0.971], [1.899, 8.18, 7.298], [0.957, 1.894, 10.544], [3.056, 6.651, 3.387], [5.427, 6.583, 6.069], [8.636, 6.665, 7.653], [0.19, 5.767, 0.474], [0.539, 3.046, 3.641], [9.031, 7.755, 3.867], [5.878, 9.057, 9.404]], "N": [[8.263, 3.356, 7.039], [8.317, 7.91, 9.978], [6.544, 5.903, 0.495], [7.798, 5.769, 5.402], [10.445, 4.46, 5.728]], "O": [[2.857, 0.94, 0.786], [6.878, 0.503, 10.498], [6.78, 8.403, 7.101], [4.889, 8.807, 0.982], [4.737, 4.988, 4.037], [9.481, 4.86, 9.094], [5.689, 10.198, 3.073], [5.867, 0.157, 5.911], [1.153, 9.933, 5.65], [3.476, 7.957, 9.337], [8.102, 9.575, 5.082], [5.968, 3.589, 9.422], [2.533, 6.583, 0.903], [4.204, 5.358, 9.777], [8.812, 6.342, 1.783], [3.286, 1.512, 6.768], [8.454, 3.428, 4.165], [5.435, 7.477, 3.419], [0.142, 2.647, 8.212], [2.1, 6.065, 5.878], [7.283, 8.343, 1.866], [6.299, 2.748, 2.081], [4.616, 0.536, 8.846], [0.728, 3.683, 1.341], [1.679, 0.896, 3.528], [8.683, 2.347, 9.66], [1.854, 0.038, 8.554], [3.822, 8.33, 6.041], [10.369, 7.235, 5.916], [1.792, 5.949, 8.974], [5.301, 2.465, 4.785], [2.831, 2.476, 9.117], [10.1, 8.77, 8.184], [4.469, 4.235, 6.51], [10.483, 9.386, 3.264], [0.643, 6.093, 3.633], [2.964, 8.818, 3.118], [9.989, 1.082, 4.732], [7.817, 0.238, 7.499], [6.3, 6.084, 8.325], [2.66, 3.486, 4.714], [9.517, 10.522, 10.023], [8.896, 1.376, 1.577], [0.376, 8.31, 0.12]], "Si": [[5.723, 8.718, 2.389], [3.128, 1.046, 8.313], [7.133, 9.827, 6.361], [8.691, 4.274, 5.601], [3.054, 6.474, 9.899], [8.386, 1.052, 0.088], [9.213, 3.377, 8.453], [0.569, 5.932, 5.277], [0.541, 10.518, 4.219], [4.258, 3.692, 4.941], [9.714, 8.869, 9.783], [7.705, 7.091, 0.783], [5.856, 5.217, 9.654]]}}, "structure_relaxed_by_dft": {"cubic_cell_side_angstrom": 10.564, "positions_angstrom": {"La": [[6.813, 4.799, 2.848], [10.08, 0.482, 7.164], [7.499, 1.198, 3.493], [3.757, 10.47, 4.745], [2.1, 3.96, 7.27], [4.962, 1.99, 0.389], [6.003, 2.254, 7.239], [2.498, 9.289, 0.915], [1.907, 8.193, 7.252], [0.974, 1.892, 0.004], [3.043, 6.71, 3.404], [5.459, 6.576, 6.025], [8.617, 6.653, 7.66], [0.211, 5.778, 0.473], [0.54, 3.067, 3.653], [9.068, 7.776, 3.84], [5.882, 9.014, 9.382]], "N": [[8.25, 3.381, 7.046], [8.312, 7.905, 9.975], [6.55, 5.908, 0.495], [7.767, 5.745, 5.367], [10.436, 4.466, 5.746]], "O": [[2.865, 0.987, 0.858], [6.89, 0.492, 10.498], [6.761, 8.399, 7.094], [4.908, 8.796, 0.981], [4.717, 4.985, 4.058], [9.517, 4.847, 9.099], [5.731, 10.176, 3.075], [5.857, 0.139, 5.908], [1.141, 9.936, 5.651], [3.518, 7.925, 9.292], [8.118, 9.561, 5.117], [5.973, 3.595, 9.42], [2.533, 6.614, 0.884], [4.206, 5.337, 9.809], [8.839, 6.338, 1.772], [3.253, 1.459, 6.776], [8.457, 3.407, 4.168], [5.415, 7.478, 3.417], [0.151, 2.638, 8.208], [2.1, 6.081, 5.847], [7.295, 8.308, 1.887], [6.287, 2.751, 2.112], [4.586, 0.494, 8.863], [0.75, 3.71, 1.347], [1.654, 0.925, 3.544], [8.658, 2.351, 9.634], [1.855, 0.021, 8.617], [3.798, 8.362, 5.976], [10.354, 7.23, 5.902], [1.811, 5.937, 8.968], [5.282, 2.46, 4.821], [2.851, 2.465, 9.121], [10.087, 8.745, 8.184], [4.458, 4.233, 6.533], [10.462, 9.438, 3.259], [0.619, 6.08, 3.631], [2.927, 8.854, 3.086], [9.967, 1.098, 4.759], [7.786, 0.218, 7.515], [6.281, 6.097, 8.33], [2.657, 3.471, 4.745], [9.53, 10.529, 9.985], [8.936, 1.374, 1.538], [0.372, 8.335, 0.125]], "Si": [[5.742, 8.706, 2.386], [3.112, 1.026, 8.325], [7.124, 9.821, 6.363], [8.681, 4.268, 5.596], [3.068, 6.468, 9.891], [8.397, 1.053, 0.055], [9.223, 3.375, 8.444], [0.564, 5.932, 5.273], [0.525, 10.548, 4.235], [4.25, 3.694, 4.968], [9.709, 8.869, 9.784], [7.722, 7.079, 0.785], [5.858, 5.218, 9.657]]}}, "run_times": ["a learned potential's quench at 7 K/ps in LAMMPS, 4 melts to a run, 4 runs (400 to 402 atoms): 2,734 to 4,361 s each on 4 vCPUs (AMD EPYC).", "a learned potential's quench of 6 small cells in LAMMPS (79 atoms): 230 s on 4 vCPUs (AMD EPYC).", "r²SCAN relaxation, 6 runs (79 to 84 atoms): 66 to 125 s each on 16 vCPUs (Intel Xeon).", "r²SCAN single point, 6 runs (79 to 84 atoms): 8 to 15 s each on 16 vCPUs (Intel Xeon).", "HSE06 single point, 6 runs (79 to 84 atoms): 17 to 55 s each on 16 vCPUs (AMD EPYC, Intel Xeon)."]}